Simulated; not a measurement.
{"series": "Adsorption of the fluoromethanes on amorphous Si₃N₄ with 4.3 NH₂ and 4.3 NH per nm²", "what_changes": "the number of F", "about": "These values are gathered from the members' own records, and the series may have further members that aren't given here. A pair of members is compared in the methods that have both. The methods disagree on it if two put it in opposite orders, each by more than any stated margin, and it's otherwise too close to tell if one is within that margin. Signs are counted likewise. A percentage is null where the mean size is within the margin. Agreement between methods doesn't show that they're right.", "quantities": [{"quantity": "adsorption energy, in eV", "methods_and_checks": ["Plane-wave PAW DFT, with one adsorbate in a periodic slab's cell. A learned potential proposed the poses, r²SCAN+rVV10 relaxed the best, and the other functionals took its lowest structure, which they relaxed again on metals and left as it was elsewhere, so another form may be lower in them. Each value is for the lowest structure found in which the adsorbate stays whole, counted from the clean slab and the free adsorbate, and is negative for binding. A member that reacted in every start, or in effect in its lowest structure, is missing. Reactions weren't searched for and no barrier was calculated, so a member with no remark on a lower product may be only metastable too. Members can also differ in their cell, as each one's coverage shows, and unlike surfaces in their slab's thickness and in how fully they're ended."], "members": [{"member": "CH4", "note": "0.9 per nm²; no bond to the surface; counted from a metastable form of the clean slab; its class is unchecked against measurements", "r²SCAN+rVV10": -0.2, "rev-vdW-DF2": -0.18, "RPBE-D3": -0.21, "HSE06-D3": -0.22, "ωB97M-V": -0.22}, {"member": "CHF3", "note": "0.9 per nm²; no bond to the surface; counted from a metastable form of the clean slab; its class is unchecked against measurements", "r²SCAN+rVV10": -0.57, "rev-vdW-DF2": -0.5, "RPBE-D3": -0.49, "HSE06-D3": -0.52, "ωB97M-V": -0.59}, {"member": "CF4", "note": "0.9 per nm²; no bond to the surface, reaching below the outermost atoms; counted from a metastable form of the clean slab; its class is unchecked against measurements", "r²SCAN+rVV10": -0.31, "rev-vdW-DF2": -0.19, "RPBE-D3": -0.18, "HSE06-D3": -0.21, "ωB97M-V": -0.29}], "agreement": {"margin": 0.05, "all methods": {"on_each_member's_sign": {"agree": 3, "disagree": 0}, "on_each_pair's_order": {"agree": 2, "disagree": 0, "too_close_to_tell": 1}}, "rev-vdW-DF2 against r²SCAN+rVV10": {"on_each_member's_sign": {"agree": 3, "disagree": 0}, "on_each_pair's_order": {"agree": 2, "disagree": 0, "too_close_to_tell": 1}, "mean_difference": 0.07, "mean_absolute_difference_as_percent_of_the_mean_size": 19.4, "mean_absolute_difference_in_changes_between_members_as_percent_of_their_mean_size": 27.0}, "RPBE-D3 against r²SCAN+rVV10": {"on_each_member's_sign": {"agree": 3, "disagree": 0}, "on_each_pair's_order": {"agree": 2, "disagree": 0, "too_close_to_tell": 1}, "mean_difference": 0.0667, "mean_absolute_difference_as_percent_of_the_mean_size": 20.4, "mean_absolute_difference_in_changes_between_members_as_percent_of_their_mean_size": 37.8}, "HSE06-D3 against r²SCAN+rVV10": {"on_each_member's_sign": {"agree": 3, "disagree": 0}, "on_each_pair's_order": {"agree": 2, "disagree": 0, "too_close_to_tell": 1}, "mean_difference": 0.0433, "mean_absolute_difference_as_percent_of_the_mean_size": 15.7, "mean_absolute_difference_in_changes_between_members_as_percent_of_their_mean_size": 32.4}, "ωB97M-V against r²SCAN+rVV10": {"on_each_member's_sign": {"agree": 3, "disagree": 0}, "on_each_pair's_order": {"agree": 3, "disagree": 0}, "mean_difference": -0.00667, "mean_absolute_difference_as_percent_of_the_mean_size": 5.6, "mean_absolute_difference_in_changes_between_members_as_percent_of_their_mean_size": 10.8}}}]}